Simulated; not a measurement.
{"formula": "YTa3Se6", "space_group": "P6_322", "property": "band gap", "method": {"name": "HSE06, without phonons or spin–orbit coupling, but for the values that name the coupling", "program": "dft", "known_error": "In our tests on 27 semiconductors to which it gave under 1 eV, HSE06 missed the measured gap by 0.2 eV on average."}, "notes": ["HSE06's band edges were sought on its k-mesh, at points where the ground state's bands lie at or near their edges, and where its own levels pointed to a narrower gap. So a place that symmetry doesn't fix is usually taken from those bands, and is only rough.", "The change that spin–orbit coupling makes to the gap is from HSE06 made self-consistent with it.", "HSE06's band edges weren't searched for again with the coupling, so its gap with that may really be narrower.", "In our tests on 16 gaps under 4 eV, HSE06 with the coupling was 0.2 eV narrower than measured on average, and it can be 1 eV narrower in an ionic crystal.", "Coordinates of k are in the reciprocal axes of the conventional cell."], "caution": "The crystal's structure or ground state is in some doubt; see the notes after the results.", "values": {"band_gap_eV": 0.8, "gap_type": "indirect", "valence_top_at": "Γ", "conduction_bottom_at": "M", "least_direct_gap_eV": 1.25, "least_direct_gap_at": "near k = (0, 0, 0.38)", "band_gap_with_spin_orbit_eV": 0.64, "least_direct_gap_with_spin_orbit_eV": 0.95}, "structure": {"cell": {"a": 6.035, "c": 14.357}, "sites": [["Y", "2c", "1/3", "2/3", 0.25], ["Ta", "2a", 0, 0, 0], ["Ta", "4f", "1/3", "2/3", 0.0014], ["Se", "12i", 0.0076, 0.334, 0.8843]], "relaxed_in": "r²SCAN", "starting_structure": "a guess, made by putting other elements into another crystal's structure, and relaxing or resizing it with learned potentials"}, "ground_state": {"method": "r²SCAN", "program": "dft", "energy_above_hull_meV_per_atom": 0, "band_gap_eV": 0.55, "band_gap_with_spin_orbit_eV": 0.44, "magnetic_order": "none"}, "notes_on_the_results": {"notes": ["The remaining notes are on the crystal's structure and ground state.", "The ground state's band edges weren't searched for again with spin–orbit coupling, so its gap with that may be too wide."]}, "run_times": {"this_property": ["HSE06 single point with band energies (20 atoms, 50 k-points, bands at 5 k-points): 2.0 min on 32 vCPUs (Intel Xeon).", "HSE06 single point with band energies (20 atoms, 18 k-points, bands at 2 k-points): 44 s on 16 vCPUs (Intel Xeon).", "HSE06 single point (20 atoms, 50 k-points): 50 s on 16 vCPUs (Intel Xeon).", "HSE06+SOC single point with band energies (20 atoms, 18 k-points, bands at 2 k-points): 15 min on 32 vCPUs (Intel Xeon).", "Together these used 9.5 vCPU-hours."]}}